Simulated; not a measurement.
{"material": "P4/mbm Mo₃B₂(110) on Pnma BaCu₂Se₂(001)", "family": "metals on semiconductors and insulators", "design": {"substrate": "BaCu2Se2", "film": "Mo3B2", "fit": 1}, "method": "One abrupt interface between two stoichiometric slabs in vacuum, at 0 K, with the film strained to the substrate. Each crystal was relaxed beforehand in r²SCAN+rVV10 in VASP. The learned potential PET-MAD ranked its faces and endings, and with D3 chose the arrangement, and but for a ferromagnet set the film's thinning and inner displacements and each slab's far face, which DFT holds as they are. r²SCAN+rVV10 in our DFT code (PAW, 480 eV, dipole correction) relaxed up to 6 Å on each side of the interface, and the same atoms of each slab alone, for up to three pairs of endings. The values are those of the pair with the highest work of separation less what its two cuts cost in the potential. Band edges are those of the unstrained bulk crystals in HSE06, plus any spin–orbit shift from r²SCAN in VASP, lined up by the atoms' potentials in each slab's middle, and followed to the interface along any field there.", "check_against_measurements": {"summary": "The barriers were compared with published measurements on 249 pairs, whatever face was measured and with a pair's two barriers related by its measured gap, and were 0.45 eV off for electrons and 0.53 for holes (root mean square), with the largest misses on wide gaps. Their differences between two substrates under one metal beat predicting none, though for electrons only narrowly without the gaps of over 5 eV, but those between two metals on one substrate didn't: they were 0.44 eV off against 0.38, though 70% of those measured at 0.2 eV or more had the right sign. The works were compared with those of 62 pairs, mostly from liquid drops on ceramics or glass and then raised by 28% (the median by which the solid metals' calculated surface energies exceed their liquids' measured surface tensions), and were 0.76 J/m² too high on average, most of all on nitrides, SiC and diamond, and their differences were worse than predicting none (1.04 against 0.54 J/m²). The dipole is unchecked. Where two metals' barriers were calculated to differ by 0.65 eV or more, the measured difference was typically a third of that, so a ranking of metals is the calculation's, and may not hold in real contacts. The 25 electron barriers that were calculated at 0.6 eV or less, with 1.5 eV or more for holes, were 0.5 eV too low on average. About a fifth of the library was added after this comparison: most of its magnets, ordered alloys and semimetals, every crystal of over 24 atoms, and those with Pr, Nd or a noble gas. Eleven electron barriers with those metals, seven of them Cr's, were then 0.77 eV off, or 0.43 without Cr on BN, which was 2.2 eV too low. Three more were stopped unfinished.", "properties": {"electron barrier": {"bar": "missed, with an error in a change of substrate of 0.63 eV, against a bar of 0.40 and 1.31 for predicting no change", "least_change_taken_as_resolved": "0.65 eV"}, "hole barrier": {"bar": "missed, with an error in a change of substrate of 0.80 eV, against a bar of 0.40 and 1.71 for predicting no change", "least_change_taken_as_resolved": "0.8 eV"}}, "failed": {"a barrier's change between two metals on one substrate": "an error of 0.44 eV, against a bar of 0.40 and 0.38 for predicting no change", "work of separation": "an error in a change of 1.04 J/m², against a bar of 0.45 and 0.54 for predicting no change"}}, "warnings": ["Nothing tests whether the two crystals would react, or whether this interface could be grown. Other faces, endings or oxygen contents can give very different values."], "caution": "Some of these results are doubtful; see the notes after them.", "substrate": {"formula": "BaCu2Se2", "space_group": "Pnma", "lattice_lengths_A": [9.511, 4.175, 10.752], "face": "(001)", "cells_in_the_ending": 1, "outer_planes_before_relaxing": "Cu, CuSe at 0.8 Å, CuSe at 1.6 Å, Cu at 2.4 Å", "hse06_gap_eV": 1.69, "spin_orbit_coupling_included": true, "bare_ionisation_energy_eV": 5.56, "bare_electron_affinity_eV": 3.87}, "film": {"formula": "Mo3B2", "space_group": "P4/mbm", "lattice_lengths_A": [6.01, 6.01, 3.142], "face": "(110)", "cells_in_the_ending": 1, "outer_planes_before_relaxing": "Mo, Mo₂ at 0.7 Å, Mo at 1.3 Å, B at 1.8 Å", "bare_work_function_eV": 4.9}, "fit": "3 cells of Mo₃B₂(110) on 2 of BaCu₂Se₂(001), with [1-10] along [010], in 79.4 Å² and 190 atoms; the film is strained by +0.9% and −1.8% in the plane and +0.5% along its normal", "values": {"electron_barrier_eV": 0.8, "hole_barrier_eV": 0.89, "work_of_separation_J_per_m2": 2.88, "shortest_distance_across_A": 2.5, "interface_dipole_eV": 0.23}, "standard_errors": {"work_of_separation_J_per_m2": 0.11, "electron_barrier_eV": 0.11, "hole_barrier_eV": 0.11, "interface_dipole_eV": 0.02, "shortest_distance_across_A": 0.26}, "definitions": {"electron_barrier_eV": "The substrate's conduction edge less the Fermi level.", "hole_barrier_eV": "The Fermi level less the substrate's valence edge.", "work_of_separation_J_per_m2": "The energy to part the interface into two relaxed slabs, with the film still strained.", "shortest_distance_across_A": "The shortest distance between an atom of the substrate and one of the film.", "interface_dipole_eV": "How far joining raises the film's levels against the substrate's, from where a common vacuum level puts them.", "standard_errors": "Rough allowances for tied endings, a field in a slab or charge in r²SCAN's bands. They aren't statistical, and leave out the method's own error."}, "search": ["the learned potential PET-MAD, with D3's dispersion, relaxed 72 placings of 9 pairs of endings, and has a work of separation of 3.02 J/m² for this one", "BaCu₂Se₂ ends, before relaxing and in one cell of its face, in Cu, CuSe at 0.8 Å, CuSe at 1.6 Å, Cu at 2.4 Å", "Mo₃B₂ ends, before relaxing and in one cell of its face, in Mo, Mo₂ at 0.7 Å, Mo at 1.3 Å, B at 1.8 Å"], "other_endings": ["in the same DFT with Mo₃B₂ ending in B, Mo at 0.5 Å, Mo₂ at 1.2 Å, Mo at 1.8 Å, which ranks 0.02 J/m² behind: electron barrier 1.03 eV, hole barrier 0.66 eV, dipole +0.19 eV and work of separation 3.10 J/m²", "in the same DFT with Mo₃B₂ ending in B, Mo₂B₂ at 1.0 Å, B at 1.9 Å, Mo at 2.4 Å, which ranks 0.67 J/m² behind: electron barrier 1.28 eV, hole barrier 0.41 eV, dipole −0.10 eV and work of separation 2.21 J/m²", "another pair of endings ties with the first, in this ranking or in the potential's alone, so its values could have come first"], "bonding": "shortest distance across 2.50 Å (Mo–Cu, the film's atom first); contacts within 1.17 times their covalent radii and 0.7 Å of both atoms' shortest: Mo–Cu 26.4 per nm² at 2.50–3.25 Å, Mo–Se 12.6 per nm² at 2.53–2.89 Å", "structure": {"cell_A": [[8.351, 0.0, 0.0], [0.0, 9.511, 0.0], [0.0, 0.0, 53.76]], "symbols": "Se Ba Ba Se Cu Cu Se Se Cu Cu Se Ba Ba Se Cu Cu Se Se Cu Cu Se Ba Ba Se Cu Cu Se Se Cu Cu Se Ba Ba Se Cu Cu Se Se Cu Cu Se Ba Ba Se Cu Cu Se Se Cu Cu Se Ba Ba Se Cu Cu Se Se Cu Cu Se Ba Ba Se Cu Cu Se Se Cu Cu Se Ba Ba Se Cu Cu Se Se Cu Cu Se Ba Ba Se Cu Cu Se Se Cu Cu Se Ba Ba Se Cu Cu Se Se Cu Cu B Mo Mo B B B Mo Mo Mo Mo B Mo Mo B B B Mo Mo Mo Mo B Mo Mo B B B Mo Mo Mo Mo B Mo Mo B B B Mo Mo Mo Mo B Mo Mo B B B Mo Mo Mo Mo B Mo Mo B B B Mo Mo Mo Mo B Mo Mo B B B Mo Mo Mo Mo B Mo Mo B B B Mo Mo Mo Mo B Mo Mo B B B Mo Mo Mo Mo", "substrate_atoms": 100, "positions_from_the_learned_potential_A": [[3.13, 9.41, 7.44], [1.04, 2.26, 7.67], [1.04, 7.34, 8.94], [3.13, 4.64, 9.02], [3.13, 0.48, 9.77], [1.04, 4.06, 10.43], [1.04, 1.54, 10.59], [3.13, 7.98, 11.33], [3.13, 5.47, 11.38], [1.05, 8.92, 12.17], [1.04, 4.96, 12.75], [3.13, 2.3, 12.84], [3.13, 7.05, 14.4], [1.04, 0.21, 14.48], [1.04, 4.23, 15.11], [3.13, 0.74, 15.84], [3.13, 3.24, 15.88], [1.04, 6.27, 16.72], [1.04, 8.77, 16.77], [3.13, 5.28, 17.5], [3.13, 9.3, 18.13], [1.04, 2.46, 18.21], [1.04, 7.21, 19.77], [3.13, 4.55, 19.86], [3.13, 0.52, 20.48], [1.04, 4.02, 21.21], [1.04, 1.51, 21.26], [3.13, 8.0, 22.1], [3.13, 5.49, 22.15], [1.04, 8.99, 22.88], [1.04, 4.96, 23.5], [3.13, 2.3, 23.59], [3.13, 7.05, 25.15], [1.04, 0.21, 25.23], [1.04, 4.23, 25.86], [3.13, 0.74, 26.59], [3.13, 3.24, 26.64], [1.04, 6.27, 27.48], [1.04, 8.77, 27.52], [3.13, 5.28, 28.25], [3.13, 9.29, 28.85], [1.05, 2.5, 29.04], [1.1, 7.12, 30.55], [3.1, 4.52, 30.72], [3.31, 0.48, 31.04], [1.34, 4.44, 32.47], [0.54, 2.08, 32.53], [3.81, 7.24, 33.43], [3.71, 4.68, 33.3], [1.59, 9.51, 32.68], [7.3, 9.41, 7.44], [5.22, 2.26, 7.67], [5.22, 7.34, 8.94], [7.31, 4.64, 9.02], [7.31, 0.48, 9.77], [5.22, 4.06, 10.43], [5.22, 1.54, 10.59], [7.31, 7.98, 11.33], [7.31, 5.47, 11.38], [5.22, 8.92, 12.17], [5.22, 4.96, 12.75], [7.31, 2.3, 12.84], [7.31, 7.05, 14.4], [5.22, 0.21, 14.48], [5.22, 4.23, 15.11], [7.31, 0.74, 15.84], [7.31, 3.24, 15.88], [5.22, 6.27, 16.72], [5.22, 8.77, 16.77], [7.31, 5.28, 17.5], [7.31, 9.3, 18.13], [5.22, 2.46, 18.21], [5.22, 7.21, 19.77], [7.31, 4.55, 19.86], [7.31, 0.52, 20.48], [5.22, 4.02, 21.21], [5.22, 1.51, 21.26], [7.31, 8.0, 22.1], [7.31, 5.49, 22.15], [5.22, 8.99, 22.88], [5.22, 4.96, 23.5], [7.31, 2.3, 23.59], [7.31, 7.05, 25.15], [5.22, 0.21, 25.23], [5.22, 4.23, 25.86], [7.31, 0.74, 26.59], [7.31, 3.24, 26.64], [5.22, 6.27, 27.48], [5.22, 8.77, 27.52], [7.31, 5.28, 28.25], [7.37, 9.33, 28.94], [5.22, 2.51, 28.97], [5.16, 7.08, 30.45], [7.27, 4.5, 30.46], [7.52, 0.48, 31.29], [5.75, 3.52, 32.81], [5.36, 1.37, 31.99], [7.16, 7.99, 32.68], [7.32, 5.29, 32.61], [3.86, 0.25, 33.4], [8.01, 5.01, 46.32], [1.11, 6.6, 45.6], [6.56, 6.6, 45.6], [2.94, 5.02, 45.53], [4.73, 5.02, 45.53], [8.01, 5.01, 44.6], [3.84, 6.6, 44.17], [5.93, 5.02, 43.49], [1.75, 5.02, 43.5], [8.01, 6.6, 42.86], [3.84, 5.02, 42.32], [5.28, 6.61, 41.37], [2.4, 6.6, 41.37], [7.07, 5.02, 41.37], [0.6, 5.02, 41.37], [3.84, 5.02, 40.41], [8.01, 6.6, 39.89], [1.75, 5.01, 39.25], [5.93, 5.01, 39.24], [3.84, 6.59, 38.65], [8.01, 5.02, 38.07], [1.13, 6.61, 37.14], [6.57, 6.63, 37.09], [2.9, 5.0, 37.16], [4.79, 5.0, 37.15], [8.01, 5.03, 36.19], [3.84, 6.58, 35.88], [5.93, 5.0, 34.93], [1.74, 5.01, 35.0], [8.11, 6.61, 34.58], [8.01, 8.18, 46.32], [1.11, 0.26, 45.6], [6.56, 0.26, 45.6], [2.94, 8.19, 45.53], [4.73, 8.19, 45.53], [8.01, 8.18, 44.6], [3.84, 0.26, 44.17], [5.93, 8.19, 43.49], [1.75, 8.19, 43.5], [8.01, 0.26, 42.86], [3.84, 8.19, 42.32], [5.28, 0.27, 41.37], [2.4, 0.26, 41.37], [7.07, 8.19, 41.37], [0.6, 8.19, 41.37], [3.84, 8.19, 40.41], [8.01, 0.26, 39.89], [1.75, 8.2, 39.25], [5.93, 8.2, 39.24], [3.84, 0.27, 38.65], [8.02, 8.21, 38.05], [1.12, 0.29, 37.05], [6.55, 0.27, 37.05], [2.88, 8.18, 37.15], [4.79, 8.18, 37.15], [8.03, 8.23, 36.15], [3.84, 0.27, 35.89], [5.87, 8.15, 34.9], [1.84, 8.17, 34.9], [8.0, 0.27, 34.46], [8.01, 1.84, 46.32], [1.11, 3.43, 45.6], [6.56, 3.43, 45.6], [2.94, 1.85, 45.53], [4.73, 1.85, 45.53], [8.01, 1.84, 44.6], [3.84, 3.43, 44.17], [5.93, 1.85, 43.49], [1.75, 1.85, 43.5], [8.01, 3.43, 42.86], [3.84, 1.85, 42.32], [5.28, 3.44, 41.37], [2.4, 3.43, 41.37], [7.07, 1.85, 41.37], [0.6, 1.85, 41.37], [3.84, 1.85, 40.41], [8.01, 3.43, 39.89], [1.75, 1.85, 39.24], [5.93, 1.84, 39.23], [3.84, 3.43, 38.63], [8.0, 1.85, 38.02], [1.11, 3.43, 37.07], [6.56, 3.43, 37.05], [2.89, 1.87, 37.13], [4.8, 1.86, 37.12], [7.99, 1.86, 36.09], [3.85, 3.44, 35.77], [5.77, 1.76, 34.81], [1.84, 1.83, 34.88], [8.02, 3.48, 34.49]], "relaxed_positions_A": [[3.13, 9.41, 7.44], [1.04, 2.26, 7.67], [1.04, 7.34, 8.94], [3.13, 4.64, 9.02], [3.13, 0.48, 9.77], [1.04, 4.06, 10.43], [1.04, 1.54, 10.59], [3.13, 7.98, 11.33], [3.13, 5.47, 11.38], [1.05, 8.92, 12.17], [1.04, 4.96, 12.75], [3.13, 2.3, 12.84], [3.13, 7.05, 14.4], [1.04, 0.21, 14.48], [1.04, 4.23, 15.11], [3.13, 0.74, 15.84], [3.13, 3.24, 15.88], [1.04, 6.27, 16.72], [1.04, 8.77, 16.77], [3.13, 5.28, 17.5], [3.13, 9.3, 18.13], [1.04, 2.46, 18.21], [1.04, 7.21, 19.77], [3.13, 4.55, 19.86], [3.13, 0.52, 20.48], [1.04, 4.02, 21.21], [1.04, 1.51, 21.26], [3.13, 8.0, 22.1], [3.13, 5.49, 22.15], [1.04, 8.99, 22.88], [1.04, 4.96, 23.5], [3.13, 2.3, 23.59], [3.13, 7.05, 25.15], [1.04, 0.21, 25.23], [1.04, 4.23, 25.86], [3.13, 0.74, 26.59], [3.13, 3.24, 26.64], [1.04, 6.27, 27.48], [1.04, 8.77, 27.52], [3.13, 5.28, 28.25], [3.15, 9.27, 28.84], [1.06, 2.48, 29.08], [1.12, 7.1, 30.59], [3.1, 4.49, 30.69], [3.29, 0.48, 31.06], [1.38, 4.37, 32.49], [0.51, 2.05, 32.56], [3.79, 7.27, 33.42], [3.73, 4.65, 33.31], [1.59, 9.51, 32.68], [7.3, 9.41, 7.44], [5.22, 2.26, 7.67], [5.22, 7.34, 8.94], [7.31, 4.64, 9.02], [7.31, 0.48, 9.77], [5.22, 4.06, 10.43], [5.22, 1.54, 10.59], [7.31, 7.98, 11.33], [7.31, 5.47, 11.38], [5.22, 8.92, 12.17], [5.22, 4.96, 12.75], [7.31, 2.3, 12.84], [7.31, 7.05, 14.4], [5.22, 0.21, 14.48], [5.22, 4.23, 15.11], [7.31, 0.74, 15.84], [7.31, 3.24, 15.88], [5.22, 6.27, 16.72], [5.22, 8.77, 16.77], [7.31, 5.28, 17.5], [7.31, 9.3, 18.13], [5.22, 2.46, 18.21], [5.22, 7.21, 19.77], [7.31, 4.55, 19.86], [7.31, 0.52, 20.48], [5.22, 4.02, 21.21], [5.22, 1.51, 21.26], [7.31, 8.0, 22.1], [7.31, 5.49, 22.15], [5.22, 8.99, 22.88], [5.22, 4.96, 23.5], [7.31, 2.3, 23.59], [7.31, 7.05, 25.15], [5.22, 0.21, 25.23], [5.22, 4.23, 25.86], [7.31, 0.74, 26.59], [7.31, 3.24, 26.64], [5.22, 6.27, 27.48], [5.22, 8.77, 27.52], [7.31, 5.28, 28.25], [7.36, 9.3, 28.93], [5.22, 2.5, 28.99], [5.15, 7.04, 30.48], [7.29, 4.51, 30.44], [7.51, 0.44, 31.32], [5.79, 3.53, 32.76], [5.37, 1.37, 31.98], [7.13, 7.96, 32.68], [7.41, 5.25, 32.62], [3.84, 0.3, 33.42], [8.0, 5.02, 46.37], [1.1, 6.6, 45.65], [6.55, 6.6, 45.65], [2.93, 5.02, 45.57], [4.72, 5.02, 45.57], [8.0, 5.02, 44.65], [3.82, 6.6, 44.22], [5.92, 5.02, 43.54], [1.73, 5.02, 43.54], [8.0, 6.61, 42.9], [3.82, 5.02, 42.36], [5.26, 6.61, 41.41], [2.38, 6.6, 41.42], [7.06, 5.02, 41.42], [0.59, 5.02, 41.41], [3.83, 5.02, 40.45], [8.0, 6.61, 39.94], [1.74, 5.0, 39.29], [5.91, 5.01, 39.28], [3.83, 6.59, 38.69], [7.99, 5.02, 38.09], [1.11, 6.61, 37.17], [6.55, 6.63, 37.12], [2.88, 5.0, 37.16], [4.78, 5.01, 37.15], [8.0, 5.03, 36.22], [3.83, 6.61, 35.9], [5.89, 5.0, 34.91], [1.75, 5.04, 34.96], [8.06, 6.62, 34.62], [8.0, 8.19, 46.37], [1.1, 0.26, 45.65], [6.55, 0.26, 45.65], [2.93, 8.19, 45.57], [4.72, 8.19, 45.57], [8.0, 8.19, 44.65], [3.82, 0.26, 44.22], [5.92, 8.19, 43.54], [1.73, 8.19, 43.54], [8.0, 0.26, 42.9], [3.82, 8.19, 42.36], [5.26, 0.27, 41.41], [2.38, 0.26, 41.42], [7.06, 8.19, 41.42], [0.59, 8.19, 41.41], [3.83, 8.19, 40.45], [8.0, 0.27, 39.94], [1.74, 8.2, 39.29], [5.91, 8.2, 39.28], [3.83, 0.27, 38.69], [8.0, 8.21, 38.08], [1.12, 0.3, 37.11], [6.52, 0.28, 37.08], [2.86, 8.18, 37.18], [4.79, 8.19, 37.19], [8.01, 8.23, 36.22], [3.82, 0.26, 35.91], [5.84, 8.16, 34.89], [1.79, 8.17, 34.92], [8.0, 0.25, 34.51], [8.0, 1.85, 46.37], [1.1, 3.43, 45.65], [6.55, 3.43, 45.65], [2.93, 1.85, 45.57], [4.72, 1.85, 45.57], [8.0, 1.85, 44.65], [3.82, 3.43, 44.22], [5.92, 1.85, 43.54], [1.73, 1.85, 43.54], [8.0, 3.44, 42.9], [3.82, 1.85, 42.36], [5.26, 3.44, 41.41], [2.38, 3.43, 41.42], [7.06, 1.85, 41.42], [0.59, 1.85, 41.41], [3.83, 1.85, 40.45], [8.0, 3.44, 39.94], [1.74, 1.85, 39.28], [5.91, 1.85, 39.28], [3.83, 3.43, 38.63], [7.99, 1.86, 38.06], [1.11, 3.44, 37.1], [6.54, 3.44, 37.08], [2.87, 1.86, 37.15], [4.78, 1.86, 37.14], [7.98, 1.86, 36.15], [3.83, 3.43, 35.78], [5.76, 1.79, 34.82], [1.84, 1.83, 34.88], [7.99, 3.46, 34.54]], "largest_force_eV_per_A": 0.06}, "notes_on_the_results": {"known_limit": "The crystals have begun to react or mix, which the values include, where atoms have lost at least half of their shortest bonds to their own crystal and are bonded to the other: 2 Se of BaCu₂Se₂ (from Cu to Mo) and 1 Cu of BaCu₂Se₂ (from Se to Mo). Against measurements of liquid metals on crystals with a gap, this method's works of separation did worse than predicting no change. They are those of ideal, clean faces, and can be many times the measured ones, above all on diamond, SiC and nitrides. Where a line on other endings gives only their values, their warnings weren't printed. Such an ending may have a field, charge in its bands, next to no gap or rearranged atoms, as about half of those in a test of junctions did.", "warnings": ["The interface has rearranged, moving an atom of Cu in BaCu₂Se₂ by 1.6 Å. The work includes that, and another search could end elsewhere."]}, "run_times": ["structure search with the learned potential PET-MAD and D3 (190 atoms): 710 s on 16 vCPUs (AMD EPYC).", "r²SCAN+rVV10 potentials and edges of a bulk crystal in our DFT code (20 atoms): 10 s on 16 vCPUs (AMD EPYC).", "HSE06 band edges of a bulk crystal in our DFT code (20 atoms): 23 s on 60 vCPUs (AMD EPYC).", "r²SCAN+rVV10 relaxation of a slab in our DFT code, 7 runs (90 to 190 atoms): 47 to 733 s each on 16 vCPUs (AMD EPYC, Intel Xeon).", "r²SCAN+rVV10 single point of a slab in our DFT code, 3 runs (190 atoms): 344 to 645 s each on 60 vCPUs (AMD EPYC).", "r²SCAN+rVV10 single point of a slab in our DFT code, 4 runs (90 to 100 atoms): 75 to 331 s each on 16 vCPUs (AMD EPYC, Intel Xeon)."]}